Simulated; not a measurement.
{"formula": "LaY3V4O16", "space_group": "C222", "property": "Raman spectrum", "method": {"name": "harmonic modes at Γ, from force constants, Born charges and Raman tensors by perturbation theory in r²SCAN, with Placzek's formula for a powder's areas at 532 nm and 300 K, off resonance", "program": "The DFT code, with our own scripts for the modes, their symmetries and their areas", "known_error": "In our tests on 40 insulators, half of 110 measured Raman lines were met within 1.4%, and nine in ten within 7%; the line of largest area was the one that is measured strongest in 8 of 10 crystals (whose spectra we took from memory), and no efficiency was set against a measured one."}, "notes": ["Strongest means of largest area. Widths aren't calculated, and a narrow line may stand taller.", "Only a few kinds of bond are examined in naming a mode's motion, so it may also stretch others.", "Stability away from Γ wasn't calculated.", "The remaining notes are on the crystal's structure and ground state.", "In our tests on thirteen oxides of pentavalent V, the gap in r²SCAN was from 13% narrower than the measured one to 30% wider, and more often wider."], "caution": "Some of these results are doubtful; see the notes after them.", "values": {"lines_allowed_by_symmetry": 69, "strongest_line_cm-1": 379, "strongest_line_percent_of_area": 24, "strongest_line_efficiency_1e-9_per_cm_per_sr": 250, "total_efficiency_1e-9_per_cm_per_sr": 1100, "lines": [{"frequency_cm-1": 87, "symmetry": "B3", "area_percent_of_strongest": "<1", "kinetic_energy_and_motion": "O 71%; turns VO₄ groups"}, {"frequency_cm-1": 90, "symmetry": "B3", "area_percent_of_strongest": "<1", "kinetic_energy_and_motion": "O 51%, La 20%, Y 16%"}, {"frequency_cm-1": 92, "symmetry": "B2", "area_percent_of_strongest": "<1", "kinetic_energy_and_motion": "Y 48%, O 27%, V 24%"}, {"frequency_cm-1": 122, "symmetry": "B2", "area_percent_of_strongest": "<1", "kinetic_energy_and_motion": "La 57%, O 18%"}, {"frequency_cm-1": 128, "symmetry": "B1", "area_percent_of_strongest": "<1", "kinetic_energy_and_motion": "La 27%, V 26%, Y 25%"}, {"frequency_cm-1": 130, "symmetry": "B2", "area_percent_of_strongest": "<1", "kinetic_energy_and_motion": "O 65%, Y 20%, V 15%"}, {"frequency_cm-1": 131, "symmetry": "B3", "area_percent_of_strongest": 4, "kinetic_energy_and_motion": "Y 51%, O 35%"}, {"frequency_cm-1": 145, "symmetry": "B3", "area_percent_of_strongest": 10, "kinetic_energy_and_motion": "Y 44%, O 38%"}, {"frequency_cm-1": 146, "symmetry": "B2", "area_percent_of_strongest": "<1", "kinetic_energy_and_motion": "O 58%, La 19%"}, {"frequency_cm-1": 153, "symmetry": "B1", "area_percent_of_strongest": "<1", "kinetic_energy_and_motion": "La 32%, O 32%, Y 19%"}, {"frequency_cm-1": 157, "symmetry": "B2", "area_percent_of_strongest": 2, "kinetic_energy_and_motion": "O 40%, Y 37%, V 22%"}, {"frequency_cm-1": 157, "symmetry": "B1", "area_percent_of_strongest": 4, "kinetic_energy_and_motion": "O 74%, Y 17%; turns VO₄ groups"}, {"frequency_cm-1": 158, "symmetry": "A", "area_percent_of_strongest": "<1", "kinetic_energy_and_motion": "O 42%, Y 42%, V 17%"}, {"frequency_cm-1": 164, "symmetry": "B3", "area_percent_of_strongest": 3, "kinetic_energy_and_motion": "O 61%, Y 25%"}, {"frequency_cm-1": 164, "symmetry": "B2", "area_percent_of_strongest": 3, "kinetic_energy_and_motion": "O 73%, Y 19%; turns VO₄ groups"}, {"frequency_cm-1": 170, "symmetry": "B3", "area_percent_of_strongest": "<1", "kinetic_energy_and_motion": "Y 45%, O 39%, V 16%"}, {"frequency_cm-1": 178, "symmetry": "B3", "area_percent_of_strongest": "<1", "kinetic_energy_and_motion": "O 94%; turns VO₄ groups"}, {"frequency_cm-1": 179, "symmetry": "B1", "area_percent_of_strongest": "<1", "kinetic_energy_and_motion": "Y 33%, O 31%, V 26%"}, {"frequency_cm-1": 193, "symmetry": "B2", "area_percent_of_strongest": "<1", "kinetic_energy_and_motion": "Y 43%, O 33%, V 24%"}, {"frequency_cm-1": 199, "symmetry": "A", "area_percent_of_strongest": "<1", "kinetic_energy_and_motion": "Y 52%, O 33%"}, {"frequency_cm-1": 199, "symmetry": "B1", "area_percent_of_strongest": "<1", "kinetic_energy_and_motion": "O 41%, Y 35%, V 20%"}, {"frequency_cm-1": 209, "symmetry": "B3", "area_percent_of_strongest": "<1", "kinetic_energy_and_motion": "O 54%, Y 41%; stretches Y–O"}, {"frequency_cm-1": 214, "symmetry": "B2", "area_percent_of_strongest": "<1", "kinetic_energy_and_motion": "O 57%, Y 34%; stretches Y–O"}, {"frequency_cm-1": 237, "symmetry": "B3", "area_percent_of_strongest": "<1", "kinetic_energy_and_motion": "O 54%, V 20%, Y 18%; shifts VO₄ groups"}, {"frequency_cm-1": 249, "symmetry": "B2", "area_percent_of_strongest": 15, "kinetic_energy_and_motion": "O 52%, V 24%, Y 21%; stretches Y–O"}, {"frequency_cm-1": 249, "symmetry": "B1", "area_percent_of_strongest": 2, "kinetic_energy_and_motion": "O 71%, V 16%; stretches Y–O"}, {"frequency_cm-1": 249, "symmetry": "B1", "area_percent_of_strongest": 13, "kinetic_energy_and_motion": "O 56%, V 23%, Y 19%; stretches Y–O"}, {"frequency_cm-1": 251, "symmetry": "A", "area_percent_of_strongest": "<1", "kinetic_energy_and_motion": "O 70%, V 28%; stretches Y–O"}, {"frequency_cm-1": 254, "symmetry": "B3", "area_percent_of_strongest": "<1", "kinetic_energy_and_motion": "O 70%, V 21%; stretches Y–O"}, {"frequency_cm-1": 258, "symmetry": "B2", "area_percent_of_strongest": "<1", "kinetic_energy_and_motion": "O 81%, V 16%; turns VO₄ groups"}, {"frequency_cm-1": 261, "symmetry": "B1", "area_percent_of_strongest": "<1", "kinetic_energy_and_motion": "O 84%; stretches Y–O and La–O"}, {"frequency_cm-1": 261, "symmetry": "B2", "area_percent_of_strongest": "<1", "kinetic_energy_and_motion": "O 78%, Y 17%; stretches Y–O"}, {"frequency_cm-1": 265, "symmetry": "A", "area_percent_of_strongest": 30, "kinetic_energy_and_motion": "O 100%; bends VO₄ groups"}, {"frequency_cm-1": 267, "symmetry": "B3", "area_percent_of_strongest": 1, "kinetic_energy_and_motion": "O 49%, V 27%, La 23%; shifts VO₄ groups"}, {"frequency_cm-1": 299, "symmetry": "B1", "area_percent_of_strongest": "<1", "kinetic_energy_and_motion": "O 99%; bends VO₄ groups"}, {"frequency_cm-1": 308, "symmetry": "A", "area_percent_of_strongest": "<1", "kinetic_energy_and_motion": "O 98%; bends VO₄ groups"}, {"frequency_cm-1": 308, "symmetry": "B2", "area_percent_of_strongest": "<1", "kinetic_energy_and_motion": "O 80%, V 20%; bends VO₄ groups"}, {"frequency_cm-1": 308, "symmetry": "B1", "area_percent_of_strongest": "<1", "kinetic_energy_and_motion": "O 81%, V 19%; bends VO₄ groups"}, {"frequency_cm-1": 330, "symmetry": "B3", "area_percent_of_strongest": "<1", "kinetic_energy_and_motion": "O 74%, V 24%; bends VO₄ groups"}, {"frequency_cm-1": 330, "symmetry": "A", "area_percent_of_strongest": "<1", "kinetic_energy_and_motion": "O 90%; bends VO₄ groups"}, {"frequency_cm-1": 345, "symmetry": "A", "area_percent_of_strongest": "<1", "kinetic_energy_and_motion": "O 100%; bends VO₄ groups"}, {"frequency_cm-1": 345, "symmetry": "B2", "area_percent_of_strongest": "<1", "kinetic_energy_and_motion": "O 79%, V 20%; bends VO₄ groups"}, {"frequency_cm-1": 347, "symmetry": "B1", "area_percent_of_strongest": "<1", "kinetic_energy_and_motion": "O 91%; bends VO₄ groups"}, {"frequency_cm-1": 379, "symmetry": "A", "area_percent_of_strongest": 100, "kinetic_energy_and_motion": "O 100%; bends VO₄ groups"}, {"frequency_cm-1": 385, "symmetry": "B1", "area_percent_of_strongest": "<1", "kinetic_energy_and_motion": "O 88%; bends VO₄ groups"}, {"frequency_cm-1": 385, "symmetry": "B2", "area_percent_of_strongest": "<1", "kinetic_energy_and_motion": "O 88%; bends VO₄ groups"}, {"frequency_cm-1": 427, "symmetry": "A", "area_percent_of_strongest": 1, "kinetic_energy_and_motion": "O 93%; bends VO₄ groups"}, {"frequency_cm-1": 427, "symmetry": "B1", "area_percent_of_strongest": "<1", "kinetic_energy_and_motion": "O 93%; bends VO₄ groups"}, {"frequency_cm-1": 436, "symmetry": "B3", "area_percent_of_strongest": 3, "kinetic_energy_and_motion": "O 72%, V 26%; bends VO₄ groups"}, {"frequency_cm-1": 454, "symmetry": "A", "area_percent_of_strongest": "<1", "kinetic_energy_and_motion": "O 100%; bends VO₄ groups"}, {"frequency_cm-1": 459, "symmetry": "B3", "area_percent_of_strongest": "<1", "kinetic_energy_and_motion": "O 73%, V 24%; bends VO₄ groups"}, {"frequency_cm-1": 478, "symmetry": "B2", "area_percent_of_strongest": "<1", "kinetic_energy_and_motion": "O 75%, V 22%; bends VO₄ groups"}, {"frequency_cm-1": 486, "symmetry": "B3", "area_percent_of_strongest": 17, "kinetic_energy_and_motion": "O 78%, V 22%; bends VO₄ groups"}, {"frequency_cm-1": 785, "symmetry": "B2", "area_percent_of_strongest": "<1", "kinetic_energy_and_motion": "O 67%, V 33%; stretches V–O antisymmetrically"}, {"frequency_cm-1": 786, "symmetry": "B1", "area_percent_of_strongest": "<1", "kinetic_energy_and_motion": "O 67%, V 33%; stretches V–O antisymmetrically"}, {"frequency_cm-1": 803, "symmetry": "B3", "area_percent_of_strongest": "<1", "kinetic_energy_and_motion": "O 63%, V 37%; stretches V–O antisymmetrically"}, {"frequency_cm-1": 804, "symmetry": "B2", "area_percent_of_strongest": "<1", "kinetic_energy_and_motion": "O 65%, V 35%; stretches V–O antisymmetrically"}, {"frequency_cm-1": 809, "symmetry": "B3", "area_percent_of_strongest": 12, "kinetic_energy_and_motion": "O 62%, V 38%; stretches V–O antisymmetrically"}, {"frequency_cm-1": 822, "symmetry": "B3", "area_percent_of_strongest": 35, "kinetic_energy_and_motion": "O 65%, V 35%; stretches V–O antisymmetrically"}, {"frequency_cm-1": 826, "symmetry": "B2", "area_percent_of_strongest": 2, "kinetic_energy_and_motion": "O 65%, V 34%; stretches V–O antisymmetrically"}, {"frequency_cm-1": 827, "symmetry": "B3", "area_percent_of_strongest": 1, "kinetic_energy_and_motion": "O 69%, V 31%; stretches V–O antisymmetrically"}, {"frequency_cm-1": 836, "symmetry": "B1", "area_percent_of_strongest": 13, "kinetic_energy_and_motion": "O 69%, V 30%; stretches V–O antisymmetrically"}, {"frequency_cm-1": 838, "symmetry": "B2", "area_percent_of_strongest": 12, "kinetic_energy_and_motion": "O 69%, V 30%; stretches V–O antisymmetrically"}, {"frequency_cm-1": 875, "symmetry": "A", "area_percent_of_strongest": 8, "kinetic_energy_and_motion": "O 99%; stretches V–O symmetrically"}, {"frequency_cm-1": 888, "symmetry": "A", "area_percent_of_strongest": 14, "kinetic_energy_and_motion": "O 99%; stretches V–O symmetrically"}, {"frequency_cm-1": 888, "symmetry": "B1", "area_percent_of_strongest": "<1", "kinetic_energy_and_motion": "O 88%; stretches V–O"}, {"frequency_cm-1": 908, "symmetry": "B1", "area_percent_of_strongest": "<1", "kinetic_energy_and_motion": "O 85%; stretches V–O"}, {"frequency_cm-1": 909, "symmetry": "A", "area_percent_of_strongest": 99, "kinetic_energy_and_motion": "O 98%; stretches V–O symmetrically"}, {"frequency_cm-1": 911, "symmetry": "A", "area_percent_of_strongest": 5, "kinetic_energy_and_motion": "O 78%, V 22%; stretches V–O antisymmetrically"}], "optical_modes_by_where_symmetry_allows_them": {"Raman": "14A", "Raman and infrared": "17B1 + 19B2 + 19B3"}, "mean_electronic_permittivity": 3.96}, "structure": {"cell": {"a": 6.353, "b": 10.169, "c": 10.232}, "sites": [["La", "2a", 0, 0, 0], ["Y", "2c", 0.5, 0, 0.5], ["Y", "4k", 0.25, 0.25, 0.2549], ["V", "2b", 0, 0.5, 0], ["V", "2d", 0, 0, 0.5], ["V", "4k", 0.25, 0.25, 0.7403], ["O", "8l", 0.0745, 0.1621, 0.831], ["O", "8l", 0.0768, 0.3428, 0.6518], ["O", "8l", 0.1656, 0.4064, 0.0931], ["O", "8l", 0.1719, 0.0914, 0.4089]], "relaxed_in": "r²SCAN", "starting_structure": "a guess, made by putting other elements into another crystal's structure, and relaxing or resizing it with learned potentials"}, "ground_state": {"method": "r²SCAN", "program": "dft", "energy_above_hull_meV_per_atom": 9, "magnetic_order": "none"}, "notes_on_the_results": {"notes": ["The line at 909 cm⁻¹ is 99% as strong as the strongest, so a small error could make them change places.", "In the vibration at 379 cm⁻¹, with the largest move of an atom taken as 0.1 Å, the first-order changes of length include −0.04 to +0.10 Å for Y–O (2.28 to 2.47 Å long, and changing most at 2.47) and −0.04 to +0.08 Å for La–O (2.44 to 2.52 Å long, and changing most at 2.52).", "For the three strongest lines, the sites with at least 15% of the kinetic energy are: O4 (31%), O1 (27%), O3 (21%) and O2 (21%) in the A line at 379 cm⁻¹; O1 (58%) and O2 (24%) in the A line at 909 cm⁻¹; O1 (39%), V3 (33%) and O2 (22%) in the B3 line at 822 cm⁻¹. An element's sites are numbered in the structure's order.", "Polar modes are given at their transverse frequencies, with only the Raman area that is scattered within about 15 cm⁻¹ of those. Their longitudinal and oblique waves scatter at other frequencies, up to 960 cm⁻¹, and are left out of the lines, the total and the shares."]}, "run_times": {"this_property": ["r²SCAN DFPT Γ-point phonons, permittivity and Born charges with their ground state (24 atoms, 32 k-points, further k-points of its own for the field's response): 44 s on 16 vCPUs (AMD EPYC).", "r²SCAN DFPT Raman tensors and χ⁽²⁾ with their ground state (24 atoms, 18 k-points, 32-point k-mesh for the density and further k-points of its own for the field's response): 47 s on 16 vCPUs (AMD EPYC).", "Together these used 24 vCPU-minutes."]}}